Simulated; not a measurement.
{"series": "added HX (2.8 per nm², or 3/4 for each (1×1) cell of the unreconstructed face), on a rearranged form of bare monoclinic HfO₂(001)", "what_changes": "the halogen X", "about": "These values are gathered from the members' own records, and the series may have further members that aren't given here. A pair of members is compared in the methods that have both. The methods disagree on it if two put it in opposite orders, each by more than any stated margin, and it's otherwise too close to tell if one is within that margin. Signs are counted likewise. A percentage is null where the mean size is within the margin. Agreement between methods doesn't show that they're right.", "quantities": [{"quantity": "the mean energy of HX(g) → HX(surface, split or whole), in eV", "methods_and_checks": ["r²SCAN+rVV10, on the lowest structures that a search on learned potentials and DFT's relaxations found. A mean or a change counts from the starting surface. RPBE, rev-vdW-DF2 and HSE06 are single points on the r²SCAN+rVV10 structures and lattice, and of those only rev-vdW-DF2 has dispersion. The cell keeps the untreated lattice, so a modified layer can be strained. Energies have no zero-point, thermal or spin–orbit terms, and none is a barrier. These values haven't been checked against measurements. The starting surface is a rearranged form, which a search with nothing added found below the surface as it was first made."], "members": [{"member": "F", "note": "Back bonds broken in the cell: 1. Added atoms that lie beneath a neighbour, other than H on N, O or a halogen: 0. Still whole: 0 of the 3 HF. New bonds among the surface's own atoms: 1 Hf–O.", "r²SCAN+rVV10": -2.56, "RPBE": -1.69, "rev-vdW-DF2": -2.26, "HSE06": -2.2}, {"member": "Cl", "note": "Back bonds broken in the cell: 1. Added atoms that lie beneath a neighbour, other than H on N, O or a halogen: 0. Still whole: 0 of the 3 HCl. New bonds among the surface's own atoms: 1 Hf–O.", "r²SCAN+rVV10": -2.21, "RPBE": -1.26, "rev-vdW-DF2": -1.94, "HSE06": -1.83}, {"member": "Br", "note": "Back bonds broken in the cell: 1. Added atoms that lie beneath a neighbour, other than H on N, O or a halogen: 0. Still whole: 0 of the 3 HBr. New bonds among the surface's own atoms: 1 Hf–O.", "r²SCAN+rVV10": -2.21, "RPBE": -1.2, "rev-vdW-DF2": -1.92, "HSE06": -1.81}], "agreement": {"margin": 0.03, "all methods": {"on_each_member's_sign": {"agree": 3, "disagree": 0}, "on_each_pair's_order": {"agree": 2, "disagree": 0, "too_close_to_tell": 1}}, "RPBE against r²SCAN+rVV10": {"on_each_member's_sign": {"agree": 3, "disagree": 0}, "on_each_pair's_order": {"agree": 2, "disagree": 0, "too_close_to_tell": 1}, "mean_difference": 0.943, "mean_absolute_difference_as_percent_of_the_mean_size": 40.5, "mean_absolute_difference_in_changes_between_members_as_percent_of_their_mean_size": 40.0}, "rev-vdW-DF2 against r²SCAN+rVV10": {"on_each_member's_sign": {"agree": 3, "disagree": 0}, "on_each_pair's_order": {"agree": 2, "disagree": 0, "too_close_to_tell": 1}, "mean_difference": 0.287, "mean_absolute_difference_as_percent_of_the_mean_size": 12.3, "mean_absolute_difference_in_changes_between_members_as_percent_of_their_mean_size": 8.6}, "HSE06 against r²SCAN+rVV10": {"on_each_member's_sign": {"agree": 3, "disagree": 0}, "on_each_pair's_order": {"agree": 2, "disagree": 0, "too_close_to_tell": 1}, "mean_difference": 0.38, "mean_absolute_difference_as_percent_of_the_mean_size": 16.3, "mean_absolute_difference_in_changes_between_members_as_percent_of_their_mean_size": 11.4}}}, {"quantity": "the rise of the vacuum level over the slab's inside, in eV", "methods_and_checks": ["r²SCAN+rVV10, on the lowest structures that a search on learned potentials and DFT's relaxations found. A mean or a change counts from the starting surface. RPBE, rev-vdW-DF2 and HSE06 are single points on the r²SCAN+rVV10 structures and lattice, and of those only rev-vdW-DF2 has dispersion. The cell keeps the untreated lattice, so a modified layer can be strained. Energies have no zero-point, thermal or spin–orbit terms, and none is a barrier. These values haven't been checked against measurements. The starting surface is a rearranged form, which a search with nothing added found below the surface as it was first made. A rebuilt layer's shift of levels depends on the structure that its search ended in, which all the methods share. In 76 such layers a second search moved it by a mean 22% (0.24 eV) in r²SCAN+rVV10, and by up to 2 eV, with a change of sign. It moved 78 plain overlayers' shifts by a mean 4%, and seven of those by 0.05 to 0.5 eV."], "members": [{"member": "F", "r²SCAN+rVV10": -0.59, "RPBE": -0.56, "rev-vdW-DF2": -0.58, "HSE06": -0.61}, {"member": "Cl", "r²SCAN+rVV10": -0.09, "RPBE": -0.04, "rev-vdW-DF2": -0.11, "HSE06": -0.08}, {"member": "Br", "r²SCAN+rVV10": -0.01, "RPBE": 0.02, "rev-vdW-DF2": -0.05, "HSE06": -0.01}], "agreement": {"margin": 0.03, "all methods": {"on_each_member's_sign": {"agree": 2, "disagree": 0, "too_close_to_tell": 1}, "on_each_pair's_order": {"agree": 3, "disagree": 0}}, "RPBE against r²SCAN+rVV10": {"on_each_member's_sign": {"agree": 2, "disagree": 0, "too_close_to_tell": 1}, "on_each_pair's_order": {"agree": 3, "disagree": 0}, "mean_difference": 0.0367, "mean_absolute_difference_as_percent_of_the_mean_size": 15.9, "mean_absolute_difference_in_changes_between_members_as_percent_of_their_mean_size": 3.4}, "rev-vdW-DF2 against r²SCAN+rVV10": {"on_each_member's_sign": {"agree": 2, "disagree": 0, "too_close_to_tell": 1}, "on_each_pair's_order": {"agree": 3, "disagree": 0}, "mean_difference": -0.0167, "mean_absolute_difference_as_percent_of_the_mean_size": 10.1, "mean_absolute_difference_in_changes_between_members_as_percent_of_their_mean_size": 8.6}, "HSE06 against r²SCAN+rVV10": {"on_each_member's_sign": {"agree": 2, "disagree": 0, "too_close_to_tell": 1}, "on_each_pair's_order": {"agree": 3, "disagree": 0}, "mean_difference": -0.00333, "mean_absolute_difference_as_percent_of_the_mean_size": 4.3, "mean_absolute_difference_in_changes_between_members_as_percent_of_their_mean_size": 5.2}}}, {"quantity": "the energy to take off H₂O(g), in eV", "methods_and_checks": ["r²SCAN+rVV10. Each value is one local removal from the lowest structure that a search found, with ligands from within 5 Å. What stays behind was only relaxed, so a value is an upper bound, and can jump by several eV between members with the atom that was within reach and how well its hole heals. All the methods share those structures, so their agreement doesn't make such a jump a trend in etching. None has been checked against a measurement. RPBE, rev-vdW-DF2 and HSE06 are single points on the r²SCAN+rVV10 structures and lattice, and of those only rev-vdW-DF2 has dispersion. The cell keeps the untreated lattice, so a modified layer can be strained. Energies have no zero-point, thermal or spin–orbit terms, and none is a barrier."], "members": [{"member": "F", "note": "Bonds cut: 2 Hf–O and 1 O–H. It had 1 of its 2 ligands, and took 1 from other atoms.", "r²SCAN+rVV10": 2.32, "RPBE": 1.16, "rev-vdW-DF2": 1.96, "HSE06": 1.93}, {"member": "Cl", "note": "Bonds cut: 2 Hf–O and 2 O–H. It had none of its 2 ligands, and took 2 from other atoms.", "r²SCAN+rVV10": 2.15, "RPBE": 1.24, "rev-vdW-DF2": 1.92, "HSE06": 1.8}, {"member": "Br", "note": "Bonds cut: 2 Hf–O and 1 O–H. It had 1 of its 2 ligands, and took 1 from other atoms.", "r²SCAN+rVV10": 1.75, "RPBE": 0.75, "rev-vdW-DF2": 1.51, "HSE06": 1.36}], "agreement": {"margin": 0.03, "all methods": {"on_each_member's_sign": {"agree": 3, "disagree": 0}, "on_each_pair's_order": {"agree": 2, "disagree": 1}}, "RPBE against r²SCAN+rVV10": {"on_each_member's_sign": {"agree": 3, "disagree": 0}, "on_each_pair's_order": {"agree": 2, "disagree": 1}, "mean_difference": -1.02, "mean_absolute_difference_as_percent_of_the_mean_size": 49.4, "mean_absolute_difference_in_changes_between_members_as_percent_of_their_mean_size": 43.9}, "rev-vdW-DF2 against r²SCAN+rVV10": {"on_each_member's_sign": {"agree": 3, "disagree": 0}, "on_each_pair's_order": {"agree": 3, "disagree": 0}, "mean_difference": -0.277, "mean_absolute_difference_as_percent_of_the_mean_size": 13.3, "mean_absolute_difference_in_changes_between_members_as_percent_of_their_mean_size": 22.8}, "HSE06 against r²SCAN+rVV10": {"on_each_member's_sign": {"agree": 3, "disagree": 0}, "on_each_pair's_order": {"agree": 3, "disagree": 0}, "mean_difference": -0.377, "mean_absolute_difference_as_percent_of_the_mean_size": 18.2, "mean_absolute_difference_in_changes_between_members_as_percent_of_their_mean_size": 7.0}}}]}